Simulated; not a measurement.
{"material": "P6₃/mmc WSe₂(0001) on Fm-3m MgO(100)", "family": "junctions of semiconductors and insulators", "design": {"substrate": "MgO", "film": "WSe2", "fit": 1}, "method": "One abrupt interface between two stoichiometric slabs in vacuum, at 0 K, with the film strained to the substrate. Indices are on the axes of each space group's standard setting. Each crystal was relaxed beforehand in r²SCAN+rVV10 in VASP. The learned potential PET-MAD ranked its faces and endings, and with D3 chose the arrangement, and but for magnetic metals and some other magnets set the film's thinning and inner displacements and each slab's far face, which DFT holds as they are. r²SCAN+rVV10 in our DFT code (PAW, 480 eV, dipole correction) relaxed up to 6 Å on each side of the interface, and the same atoms of each slab alone, for up to three pairs of endings. The values are those of the pair with the highest work of separation less the cost of its two cuts, which is the potential's less what the bare slabs gain in DFT. Band edges are those of the unstrained bulk crystals in HSE06, plus any spin–orbit shift from r²SCAN in VASP, lined up by the atoms' potentials in each slab's middle, and followed to the interface along any field there.", "check_against_measurements": {"summary": "The valence offsets were compared with published measurements on 103 pairs, whatever face was measured, and the conduction offsets on 40, many of them derived from measured gaps. They were 0.91 and 0.93 eV off (root mean square). Half of the valence offsets were within 0.38 eV, but 19 missed by over 1 eV, and the worst by 3.9 eV. Sorted afterwards, those with a face that is said to be made neutral by a partly filled plane, or with a warning of a field, did no better than predicting no change, and those with a gap of over 6 eV were about 1.2 eV off. The work and the dipole are unchecked. About a fifth of the library was added after this comparison: most of its magnets, ordered alloys and semimetals, every crystal of over 24 atoms, and those with Pr, Nd or a noble gas.", "properties": {"valence offset": {"bar": "missed, with a mean error in a change of 0.92 eV, against a bar of 0.35 and 1.76 for predicting no change", "least_change_taken_as_resolved": "0.95 eV"}, "conduction offset": {"bar": "missed, with a mean error in a change of 0.70 eV, against a bar of 0.35 and 1.42 for predicting no change", "least_change_taken_as_resolved": "0.95 eV"}}}, "known_limit": "Our DFT code often warns that a k-mesh, which is shifted off Γ, lacks the crystal's symmetry. For 107 bulk crystals with that warning, the HSE06 gaps were within 0.1 eV of VASP's. Its effect on the slabs is untested.", "warnings": ["Nothing tests how far the two crystals would react in time, or whether this interface could be grown. Other faces, endings or oxygen contents can give very different values."], "caution": "Some of these results are doubtful; see the notes after them.", "substrate": {"formula": "MgO", "space_group": "Fm-3m", "lattice_lengths_A": [4.185, 4.185, 4.185], "face": "(100)", "cells_in_the_ending": 1, "outer_planes_before_relaxing": "MgO, MgO at 2.1 Å", "on_the_relaxed_bare_face": "each element's outermost atom lies at a depth of 0.0 Å for O and 0.0 Å for Mg", "hse06_gap_eV": 6.69, "r2scan_rvv10_gap_without_spin_orbit_coupling_eV": 5.78, "spin_orbit_coupling_included": false, "bare_ionisation_energy_eV": 6.3, "bare_electron_affinity_eV": -0.39}, "film": {"formula": "WSe2", "space_group": "P6_3/mmc", "lattice_lengths_A": [3.299, 3.299, 13.083], "face": "(0001)", "cells_in_the_ending": 1, "outer_planes_before_relaxing": "Se, W at 1.7 Å", "on_the_relaxed_bare_face": "each element's outermost atom lies at a depth of 0.0 Å for Se and 1.6 Å for W", "note": "The lattice lengths are the unstrained crystal's, and the bare levels the strained film's.", "hse06_gap_eV": 1.42, "r2scan_rvv10_gap_without_spin_orbit_coupling_eV": 1.12, "spin_orbit_coupling_included": true, "bare_ionisation_energy_eV": 5.27, "bare_electron_affinity_eV": 3.85}, "fit": "7 cells of WSe₂(0001) on 8 of MgO(100), with [1-100] along [011], in 70.0 Å² and 228 atoms; the film is strained by +3.6% and +2.5% in the plane and −1.1% along its normal", "values": {"valence_offset_eV": 0.94, "conduction_offset_eV": -4.33, "work_of_separation_J_per_m2": 0.42, "shortest_distance_across_A": 3.09, "interface_dipole_eV": -0.09, "alignment": "straddling (type I), with the lower conduction edge in WSe₂ and the higher valence edge in WSe₂"}, "standard_errors": {}, "definitions": {"valence_offset_eV": "The film's valence edge less the substrate's.", "conduction_offset_eV": "The film's conduction edge less the substrate's.", "work_of_separation_J_per_m2": "The energy to part the interface into two relaxed slabs, with the film still strained.", "shortest_distance_across_A": "The shortest distance between an atom of the substrate and one of the film.", "interface_dipole_eV": "How far joining raises the film's levels against the substrate's, from where a common vacuum level puts them."}, "search": ["the learned potential PET-MAD, with D3's dispersion, relaxed 32 placings, and has a work of separation of 0.72 J/m² for this one", "MgO ends, before relaxing and in one cell of its face, in MgO, MgO at 2.1 Å", "WSe₂ ends, before relaxing and in one cell of its face, in Se, W at 1.7 Å"], "other_endings": [], "bonding": "shortest distance across 3.09 Å (Se–Mg, the film's atom first); contacts within 1.17 times their covalent radii and 0.7 Å of both atoms' shortest: none", "structure": {"cell_A": [[-5.918, 0.0, 0.0], [-2.959, -11.836, 0.0], [0.0, 0.0, 56.0]], "symbols": "Mg O Mg O Mg O Mg O Mg O Mg O Mg O Mg O Mg O Mg O Mg O Mg O Mg O Mg O Mg O Mg O Mg O Mg O Mg O Mg O Mg O Mg O Mg O Mg O Mg O Mg O Mg O Mg O Mg O Mg O Mg O Mg O Mg O Mg O Mg O Mg O Mg O Mg O Mg O Mg O Mg O Mg O Mg O Mg O Mg O Mg O Mg O Mg O Mg O Mg O Mg O Mg O Mg O Mg O Mg O Mg O Mg O Mg O Mg O Mg O Mg O Mg O Mg O Mg O Mg O Mg O Mg O Mg O Mg O Mg O Mg O Mg O Se W Se Se W Se Se W Se Se W Se Se W Se Se W Se Se W Se Se W Se Se W Se Se W Se Se W Se Se W Se Se W Se Se W Se Se W Se Se W Se Se W Se Se W Se Se W Se Se W Se Se W Se Se W Se Se W Se Se W Se Se W Se Se W Se Se W Se Se W Se", "substrate_atoms": 144, "positions_from_the_learned_potential_A": [[-5.92, -8.88, 6.75], [-4.44, -7.4, 6.73], [-4.44, -7.4, 8.84], [-5.92, -8.88, 8.86], [-2.96, -5.92, 10.93], [-4.44, -7.4, 10.95], [-4.44, -7.4, 13.03], [-5.92, -5.92, 13.03], [-5.92, -8.88, 15.13], [-4.44, -7.4, 15.13], [-4.44, -7.4, 17.22], [-2.96, -8.88, 17.22], [-5.92, -8.88, 19.32], [-4.44, -7.4, 19.29], [-4.45, -7.4, 21.42], [-5.92, -8.88, 21.38], [-5.92, -8.87, 23.55], [-4.45, -7.4, 23.48], [-5.92, -5.92, 6.75], [-4.44, -4.44, 6.73], [-4.44, -4.44, 8.84], [-5.92, -5.92, 8.86], [-2.96, -2.96, 10.93], [-4.44, -4.44, 10.95], [-4.44, -4.44, 13.03], [-5.92, -2.96, 13.03], [-5.92, -5.92, 15.13], [-4.44, -4.44, 15.13], [-4.44, -4.44, 17.22], [-2.96, -5.92, 17.22], [-5.92, -5.92, 19.33], [-4.44, -4.44, 19.29], [-4.44, -4.44, 21.43], [-5.92, -5.92, 21.38], [-5.92, -5.91, 23.53], [-4.44, -4.44, 23.48], [-5.92, -2.96, 6.75], [-4.44, -1.48, 6.73], [-4.44, -1.48, 8.84], [-5.92, -2.96, 8.86], [-2.96, -0.0, 10.93], [-4.44, -1.48, 10.95], [-4.44, -1.48, 13.03], [-5.92, -0.0, 13.03], [-5.92, -2.96, 15.13], [-4.44, -1.48, 15.13], [-4.44, -1.48, 17.22], [-2.96, -2.96, 17.22], [-5.92, -2.96, 19.33], [-4.44, -1.48, 19.29], [-4.44, -1.48, 21.42], [-5.92, -2.96, 21.38], [-5.92, -2.95, 23.52], [-4.44, -1.48, 23.48], [-2.96, -8.88, 6.75], [-7.4, -7.4, 6.73], [-7.4, -7.4, 8.84], [-2.96, -8.88, 8.86], [-5.92, -5.92, 10.93], [-7.4, -7.4, 10.95], [-7.4, -7.4, 13.03], [-2.96, -5.92, 13.03], [-2.96, -8.88, 15.13], [-7.4, -7.4, 15.13], [-7.4, -7.4, 17.22], [-5.92, -8.88, 17.22], [-2.96, -8.88, 19.33], [-7.4, -7.4, 19.29], [-7.4, -7.4, 21.42], [-2.96, -8.88, 21.38], [-2.96, -8.88, 23.51], [-7.4, -7.4, 23.48], [-2.96, -5.92, 6.75], [-1.48, -4.44, 6.73], [-1.48, -4.44, 8.84], [-2.96, -5.92, 8.86], [-5.92, -2.96, 10.93], [-1.48, -4.44, 10.95], [-1.48, -4.44, 13.03], [-2.96, -2.96, 13.03], [-2.96, -5.92, 15.13], [-1.48, -4.44, 15.13], [-1.48, -4.44, 17.22], [-5.92, -5.92, 17.22], [-2.96, -5.92, 19.33], [-1.48, -4.44, 19.29], [-1.48, -4.44, 21.43], [-2.96, -5.92, 21.38], [-2.96, -5.92, 23.52], [-1.48, -4.44, 23.48], [-2.96, -2.96, 6.75], [-1.48, -1.48, 6.73], [-1.48, -1.48, 8.84], [-2.96, -2.96, 8.86], [-0.0, -0.0, 10.93], [-1.48, -1.48, 10.95], [-1.48, -1.48, 13.03], [-2.96, -0.0, 13.03], [-2.96, -2.96, 15.13], [-1.48, -1.48, 15.13], [-1.48, -1.48, 17.22], [-5.92, -2.96, 17.22], [-2.96, -2.96, 19.33], [-1.48, -1.48, 19.29], [-1.49, -1.48, 21.42], [-2.96, -2.96, 21.38], [-2.96, -2.96, 23.54], [-1.49, -1.48, 23.47], [-2.96, -0.0, 6.75], [-4.44, -10.36, 6.73], [-4.44, -10.36, 8.84], [-2.96, -0.0, 8.86], [-2.96, -8.88, 10.93], [-4.44, -10.36, 10.95], [-4.44, -10.36, 13.03], [-5.92, -8.88, 13.03], [-2.96, -0.0, 15.13], [-4.44, -10.36, 15.13], [-4.44, -10.36, 17.22], [-0.0, -0.0, 17.22], [-2.96, -0.0, 19.33], [-4.44, -10.36, 19.29], [-4.45, -10.36, 21.42], [-5.92, -11.84, 21.38], [-2.96, -0.0, 23.54], [-4.45, -10.35, 23.47], [-0.0, -0.0, 6.75], [-7.4, -10.36, 6.73], [-7.4, -10.36, 8.84], [-0.0, -0.0, 8.86], [-5.92, -8.88, 10.93], [-7.4, -10.36, 10.95], [-7.4, -10.36, 13.03], [-2.96, -8.88, 13.03], [0.0, 0.0, 15.13], [-7.4, -10.36, 15.13], [-7.4, -10.36, 17.22], [-2.96, -0.0, 17.22], [-0.0, -0.0, 19.33], [-7.4, -10.36, 19.29], [-7.39, -10.35, 21.42], [-2.96, -11.84, 21.38], [-2.96, -11.83, 23.51], [-7.4, -10.36, 23.48], [-4.06, -8.62, 49.27], [-5.05, -6.93, 47.63], [-4.06, -8.62, 46.0], [-5.07, -6.94, 42.67], [-4.08, -8.63, 41.04], [-5.07, -6.94, 39.4], [-4.08, -8.63, 36.2], [-5.07, -6.94, 34.56], [-4.08, -8.63, 32.93], [-3.03, -6.93, 29.77], [-7.96, -8.62, 28.15], [-3.03, -6.93, 26.53], [-7.02, -10.31, 49.27], [-8.01, -8.62, 47.63], [-7.02, -10.31, 46.0], [-8.03, -8.63, 42.67], [-7.04, -10.32, 41.04], [-8.03, -8.63, 39.4], [-7.04, -10.32, 36.2], [-8.03, -8.63, 34.56], [-7.04, -10.32, 32.93], [-5.99, -8.63, 29.77], [-5.0, -10.32, 28.15], [-5.98, -8.64, 26.53], [-4.06, -1.86, 49.27], [-5.05, -0.17, 47.63], [-4.06, -1.86, 46.0], [-5.07, -0.18, 42.67], [-4.08, -1.87, 41.04], [-5.07, -0.18, 39.4], [-4.08, -1.87, 36.2], [-5.07, -0.17, 34.56], [-4.08, -1.86, 32.93], [-3.03, -0.17, 29.77], [-2.04, -1.86, 28.15], [-3.03, -0.17, 26.53], [-1.1, -0.17, 49.27], [-5.05, -10.31, 47.63], [-1.1, -0.17, 46.0], [-5.07, -10.32, 42.67], [-1.12, -0.17, 41.04], [-5.07, -10.32, 39.4], [-1.12, -0.17, 36.2], [-5.07, -10.32, 34.56], [-1.12, -0.17, 32.93], [-3.02, -10.32, 29.77], [-5.0, -0.18, 28.15], [-3.03, -10.32, 26.54], [-4.06, -5.24, 49.27], [-5.05, -3.55, 47.63], [-4.06, -5.24, 46.0], [-5.07, -3.56, 42.67], [-4.08, -5.25, 41.04], [-5.07, -3.56, 39.4], [-4.08, -5.25, 36.2], [-5.07, -3.56, 34.56], [-4.08, -5.25, 32.93], [-3.03, -3.56, 29.78], [-2.04, -5.24, 28.15], [-3.03, -3.54, 26.52], [-1.1, -3.55, 49.27], [-2.09, -1.86, 47.63], [-1.1, -3.55, 46.0], [-2.11, -1.87, 42.67], [-1.12, -3.56, 41.04], [-2.11, -1.87, 39.4], [-1.12, -3.56, 36.2], [-2.11, -1.87, 34.56], [-1.12, -3.56, 32.93], [-5.98, -1.87, 29.77], [-5.0, -3.56, 28.15], [-5.99, -1.88, 26.53], [-7.02, -6.93, 49.27], [-2.09, -5.24, 47.63], [-7.02, -6.93, 46.0], [-2.11, -5.25, 42.67], [-7.04, -6.94, 41.04], [-2.11, -5.25, 39.4], [-7.04, -6.94, 36.2], [-2.11, -5.25, 34.56], [-7.04, -6.94, 32.93], [-5.99, -5.25, 29.78], [-5.0, -6.94, 28.15], [-5.99, -5.26, 26.52]], "relaxed_positions_A": [[-5.92, -8.88, 6.75], [-4.44, -7.4, 6.73], [-4.44, -7.4, 8.84], [-5.92, -8.88, 8.86], [-2.96, -5.92, 10.93], [-4.44, -7.4, 10.95], [-4.44, -7.4, 13.03], [-5.92, -5.92, 13.03], [-5.92, -8.88, 15.13], [-4.44, -7.4, 15.13], [-4.44, -7.4, 17.22], [-2.96, -8.88, 17.22], [-5.92, -8.88, 19.32], [-4.44, -7.4, 19.32], [-4.44, -7.4, 21.43], [-5.92, -8.88, 21.42], [-5.92, -8.88, 23.52], [-4.44, -7.4, 23.54], [-5.92, -5.92, 6.75], [-4.44, -4.44, 6.73], [-4.44, -4.44, 8.84], [-5.92, -5.92, 8.86], [-2.96, -2.96, 10.93], [-4.44, -4.44, 10.95], [-4.44, -4.44, 13.03], [-5.92, -2.96, 13.03], [-5.92, -5.92, 15.13], [-4.44, -4.44, 15.13], [-4.44, -4.44, 17.22], [-2.96, -5.92, 17.22], [-5.92, -5.92, 19.32], [-4.44, -4.44, 19.32], [-4.44, -4.44, 21.43], [-5.92, -5.92, 21.42], [-5.92, -5.92, 23.52], [-4.44, -4.44, 23.54], [-5.92, -2.96, 6.75], [-4.44, -1.48, 6.73], [-4.44, -1.48, 8.84], [-5.92, -2.96, 8.86], [-2.96, -0.0, 10.93], [-4.44, -1.48, 10.95], [-4.44, -1.48, 13.03], [-5.92, 0.0, 13.03], [-5.92, -2.96, 15.13], [-4.44, -1.48, 15.13], [-4.44, -1.48, 17.22], [-2.96, -2.96, 17.22], [-5.92, -2.96, 19.32], [-4.44, -1.48, 19.32], [-4.44, -1.48, 21.43], [-5.92, -2.96, 21.42], [-5.92, -2.96, 23.51], [-4.44, -1.48, 23.54], [-2.96, -8.88, 6.75], [-7.4, -7.4, 6.73], [-7.4, -7.4, 8.84], [-2.96, -8.88, 8.86], [-5.92, -5.92, 10.93], [-7.4, -7.4, 10.95], [-7.4, -7.4, 13.03], [-2.96, -5.92, 13.03], [-2.96, -8.88, 15.13], [-7.4, -7.4, 15.13], [-7.4, -7.4, 17.22], [-5.92, -8.88, 17.22], [-2.96, -8.88, 19.32], [-7.4, -7.4, 19.32], [-7.4, -7.4, 21.43], [-2.96, -8.88, 21.42], [-2.96, -8.88, 23.5], [-7.4, -7.4, 23.54], [-2.96, -5.92, 6.75], [-1.48, -4.44, 6.73], [-1.48, -4.44, 8.84], [-2.96, -5.92, 8.86], [-5.92, -2.96, 10.93], [-1.48, -4.44, 10.95], [-1.48, -4.44, 13.03], [-2.96, -2.96, 13.03], [-2.96, -5.92, 15.13], [-1.48, -4.44, 15.13], [-1.48, -4.44, 17.22], [-5.92, -5.92, 17.22], [-2.96, -5.92, 19.32], [-1.48, -4.44, 19.32], [-1.48, -4.44, 21.43], [-2.96, -5.92, 21.42], [-2.96, -5.92, 23.51], [-1.48, -4.44, 23.54], [-2.96, -2.96, 6.75], [-1.48, -1.48, 6.73], [-1.48, -1.48, 8.84], [-2.96, -2.96, 8.86], [-0.0, -0.0, 10.93], [-1.48, -1.48, 10.95], [-1.48, -1.48, 13.03], [-2.96, 0.0, 13.03], [-2.96, -2.96, 15.13], [-1.48, -1.48, 15.13], [-1.48, -1.48, 17.22], [-5.92, -2.96, 17.22], [-2.96, -2.96, 19.32], [-1.48, -1.48, 19.32], [-1.48, -1.48, 21.43], [-2.96, -2.96, 21.42], [-2.96, -2.96, 23.52], [-1.48, -1.48, 23.54], [-2.96, -0.0, 6.75], [-4.44, -10.36, 6.73], [-4.44, -10.36, 8.84], [-2.96, -0.0, 8.86], [-2.96, -8.88, 10.93], [-4.44, -10.36, 10.95], [-4.44, -10.36, 13.03], [-5.92, -8.88, 13.03], [-2.96, 0.0, 15.13], [-4.44, -10.36, 15.13], [-4.44, -10.36, 17.22], [0.0, 0.0, 17.22], [-2.96, -0.0, 19.32], [-4.44, -10.36, 19.32], [-4.44, -10.36, 21.42], [-5.92, -11.84, 21.42], [-2.96, -0.0, 23.52], [-4.44, -10.36, 23.54], [-0.0, -0.0, 6.75], [-7.4, -10.36, 6.73], [-7.4, -10.36, 8.84], [-0.0, -0.0, 8.86], [-5.92, -8.88, 10.93], [-7.4, -10.36, 10.95], [-7.4, -10.36, 13.03], [-2.96, -8.88, 13.03], [0.0, 0.0, 15.13], [-7.4, -10.36, 15.13], [-7.4, -10.36, 17.22], [-2.96, 0.0, 17.22], [-0.0, -0.0, 19.32], [-7.4, -10.36, 19.32], [-7.4, -10.36, 21.42], [-2.96, -11.84, 21.42], [-2.96, -11.84, 23.5], [-7.4, -10.36, 23.54], [-4.01, -8.63, 49.47], [-5.0, -6.93, 47.84], [-4.01, -8.62, 46.21], [-5.02, -6.94, 42.87], [-4.03, -8.63, 41.24], [-5.02, -6.94, 39.61], [-4.03, -8.63, 36.4], [-5.02, -6.94, 34.77], [-4.03, -8.63, 33.13], [-3.01, -6.94, 29.86], [-7.94, -8.63, 28.23], [-3.02, -6.93, 26.6], [-6.97, -10.32, 49.47], [-7.96, -8.63, 47.84], [-6.97, -10.31, 46.21], [-7.98, -8.63, 42.87], [-6.99, -10.32, 41.24], [-7.98, -8.63, 39.61], [-6.99, -10.32, 36.4], [-7.98, -8.63, 34.77], [-6.99, -10.32, 33.13], [-5.98, -8.64, 29.86], [-4.98, -10.33, 28.24], [-5.97, -8.64, 26.6], [-4.01, -1.86, 49.47], [-5.0, -0.17, 47.84], [-4.01, -1.86, 46.21], [-5.02, -0.18, 42.87], [-4.03, -1.87, 41.24], [-5.02, -0.18, 39.61], [-4.03, -1.87, 36.4], [-5.02, -0.18, 34.77], [-4.03, -1.87, 33.13], [-3.02, -0.18, 29.86], [-2.02, -1.87, 28.24], [-3.01, -0.18, 26.6], [-1.05, -0.17, 49.47], [-5.0, -10.32, 47.84], [-1.05, -0.17, 46.21], [-5.02, -10.32, 42.87], [-1.07, -0.18, 41.24], [-5.02, -10.32, 39.61], [-1.07, -0.18, 36.4], [-5.02, -10.32, 34.77], [-1.07, -0.18, 33.13], [-3.01, -10.33, 29.86], [-4.98, -0.18, 28.23], [-3.02, -10.32, 26.61], [-4.01, -5.24, 49.47], [-5.0, -3.55, 47.84], [-4.01, -5.24, 46.21], [-5.02, -3.56, 42.87], [-4.03, -5.25, 41.24], [-5.02, -3.56, 39.61], [-4.03, -5.25, 36.4], [-5.02, -3.56, 34.77], [-4.03, -5.25, 33.13], [-3.02, -3.56, 29.86], [-2.02, -5.25, 28.23], [-3.01, -3.55, 26.6], [-1.05, -3.55, 49.47], [-2.04, -1.86, 47.84], [-1.05, -3.55, 46.21], [-2.06, -1.87, 42.87], [-1.07, -3.56, 41.24], [-2.06, -1.87, 39.61], [-1.07, -3.56, 36.4], [-2.06, -1.87, 34.77], [-1.07, -3.56, 33.13], [-5.97, -1.87, 29.86], [-4.98, -3.56, 28.23], [-5.98, -1.88, 26.61], [-6.97, -6.93, 49.47], [-2.04, -5.24, 47.84], [-6.97, -6.93, 46.21], [-2.06, -5.25, 42.87], [-6.99, -6.94, 41.24], [-2.06, -5.25, 39.61], [-6.99, -6.94, 36.4], [-2.06, -5.25, 34.77], [-6.99, -6.94, 33.13], [-5.97, -5.25, 29.86], [-4.98, -6.95, 28.24], [-5.97, -5.26, 26.6]], "largest_force_eV_per_A": 0.059}, "notes_on_the_results": {"warnings": ["The joined cell has rearranged, moving an atom of W in WSe₂ by 2.0 Å, and another search could end elsewhere.", "Alone, the slab of WSe₂ has rearranged, moving an atom of Se by 2.0 Å, much as in the joined cell. Its bare levels are that slab's, and the work is measured against it."]}, "run_times": ["structure search with the learned potential PET-MAD and D3 (228 atoms): 197 s on 16 vCPUs (Intel Xeon).", "r²SCAN+rVV10 potentials and edges of a bulk crystal in our DFT code, 2 runs (2 to 6 atoms): 6 s each on 16 vCPUs (AMD EPYC, Intel Xeon).", "HSE06 band edges of a bulk crystal in our DFT code, 2 runs (2 to 6 atoms): 4 to 15 s each on 16 vCPUs (AMD EPYC).", "r²SCAN+rVV10 relaxation of a slab in our DFT code, 3 runs (84 to 228 atoms): 86 to 2,360 s each on 16 vCPUs (AMD EPYC).", "r²SCAN+rVV10 single point of a slab in our DFT code, 3 runs (84 to 228 atoms): 28 to 517 s each on 16 vCPUs (AMD EPYC, Intel Xeon)."]}